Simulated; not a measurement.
{"series": "Adsorption of the dimethylaminosilanes on Si₀.₅Ge₀.₅(100)-(2×1), with one H on each dimer atom", "what_changes": "the number of amino groups", "about": "These values are gathered from the members' own records, and the series may have further members that aren't given here. A pair of members is compared in the methods that have both. The methods disagree on it if two put it in opposite orders, each by more than any stated margin, and it's otherwise too close to tell if one is within that margin. Signs are counted likewise. A percentage is null where the mean size is within the margin. Agreement between methods doesn't show that they're right.", "quantities": [{"quantity": "adsorption energy, in eV", "methods_and_checks": ["Plane-wave PAW DFT, with one adsorbate in a periodic slab's cell. A learned potential proposed the poses, r²SCAN+rVV10 relaxed the best, and the other functionals took its lowest structure, which they relaxed again on metals and left as it was elsewhere, so another form may be lower in them. Each value is for the lowest structure found in which the adsorbate stays whole, counted from the clean slab and the free adsorbate, and is negative for binding. A member that reacted in every start, or in effect in its lowest structure, is missing. Reactions weren't searched for and no barrier was calculated, so a member with no remark on a lower product may be only metastable too. Members can also differ in their cell, as each one's coverage shows, and unlike surfaces in their slab's thickness and in how fully they're ended."], "members": [{"member": "SiH4", "note": "0.8 per nm²; no bond to the surface; its class is unchecked against measurements", "r²SCAN+rVV10": -0.2, "rev-vdW-DF2": -0.2, "RPBE-D3": -0.2, "HSE06-D3": -0.31, "ωB97M-V": -0.28}, {"member": "SiH3(NMe2)", "note": "0.8 per nm²; no bond to the surface; its class is unchecked against measurements", "r²SCAN+rVV10": -0.36, "rev-vdW-DF2": -0.36, "RPBE-D3": -0.34, "HSE06-D3": -0.5, "ωB97M-V": -0.47}, {"member": "SiH2(NMe2)2", "note": "0.8 per nm²; no bond to the surface; its class is unchecked against measurements", "r²SCAN+rVV10": -0.51, "rev-vdW-DF2": -0.48, "RPBE-D3": -0.47, "HSE06-D3": -0.67, "ωB97M-V": -0.66}, {"member": "SiH(NMe2)3", "note": "0.8 per nm²; no bond to the surface; its class is unchecked against measurements", "r²SCAN+rVV10": -0.59, "rev-vdW-DF2": -0.53, "RPBE-D3": -0.53, "HSE06-D3": -0.73, "ωB97M-V": -0.73}], "agreement": {"margin": 0.05, "all methods": {"on_each_member's_sign": {"agree": 4, "disagree": 0}, "on_each_pair's_order": {"agree": 5, "disagree": 0, "too_close_to_tell": 1}}, "rev-vdW-DF2 against r²SCAN+rVV10": {"on_each_member's_sign": {"agree": 4, "disagree": 0}, "on_each_pair's_order": {"agree": 5, "disagree": 0, "too_close_to_tell": 1}, "mean_difference": 0.0225, "mean_absolute_difference_as_percent_of_the_mean_size": 5.4, "mean_absolute_difference_in_changes_between_members_as_percent_of_their_mean_size": 15.9}, "RPBE-D3 against r²SCAN+rVV10": {"on_each_member's_sign": {"agree": 4, "disagree": 0}, "on_each_pair's_order": {"agree": 6, "disagree": 0}, "mean_difference": 0.03, "mean_absolute_difference_as_percent_of_the_mean_size": 7.2, "mean_absolute_difference_in_changes_between_members_as_percent_of_their_mean_size": 15.2}, "HSE06-D3 against r²SCAN+rVV10": {"on_each_member's_sign": {"agree": 4, "disagree": 0}, "on_each_pair's_order": {"agree": 6, "disagree": 0}, "mean_difference": -0.138, "mean_absolute_difference_as_percent_of_the_mean_size": 33.1, "mean_absolute_difference_in_changes_between_members_as_percent_of_their_mean_size": 11.4}, "ωB97M-V against r²SCAN+rVV10": {"on_each_member's_sign": {"agree": 4, "disagree": 0}, "on_each_pair's_order": {"agree": 6, "disagree": 0}, "mean_difference": -0.12, "mean_absolute_difference_as_percent_of_the_mean_size": 28.9, "mean_absolute_difference_in_changes_between_members_as_percent_of_their_mean_size": 18.2}}}]}